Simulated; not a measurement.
{"formula": "Lu6SeO12", "space_group": "R-3", "property": "orbital make-up of the electronic states", "method": {"name": "r²SCAN, with Löwdin's projections of the states", "program": "our DFT code", "known_error": "In our tests on 61 crystals, our DFT code and VASP agreed within 0.05 eV on a centre and 1 point on a share nine times in ten, but another choice of orbitals often changes a share by 10 to 60% of itself, and typically moves a centre by 0.1 eV, or by 0.3 for an early metal's d and 0.7 for a metal's p."}, "notes": ["Our DFT code projects the states on free atoms' orbitals, made orthogonal by Löwdin's method, and our own script averages over energy, so counts and shares are approximate.", "A shell's centre is the mean energy of the middle 80% of its filled states, over all its element's atoms, and its marks are the means around their 10% and 90% points. Its count includes its share of the bonds, so a formally empty shell has one too.", "What a shell has below the lowest energy that is counted, as in the 2s bands of N, O and F, is left out, so its count can be short.", "Energies are from the valence-band top, and states are counted down to −12 eV. A shell may have gaps between its marks, so its centre is a mean and needn't be a level. Weight in a distant band can pull a mark far out, and the centre too.", "The shares of the highest filled and the lowest empty state are means over any states that are degenerate with them. Those within 0.3 eV can differ, since a flatter band nearby can outweigh that state.", "The d shell of Lu is wide enough to take in part of the neighbours' states, so its weight in the filled states can be too high.", "r²SCAN puts Lu's filled 4f levels too high, so their centre is too shallow, and their share of the highest filled states can be too high.", "These states are calculated without spin–orbit coupling, which would split Lu 4f and Se 4p.", "The remaining notes are on the crystal's structure and ground state.", "The gap in r²SCAN is typically 20 to 30% too narrow, by our tests."], "caution": "Some of these results are doubtful; see the notes after them.", "values": {"filled_shells": {"Lu 5d": {"electrons_per_atom": 1.2, "centre_eV": -2.91, "lower_mark_eV": -4.7, "upper_mark_eV": -1.2}, "Lu 4f": {"electrons_per_atom": 14.0, "centre_eV": -1.82, "lower_mark_eV": -2.4, "upper_mark_eV": -1.3}, "Se 4p": {"electrons_per_atom": 1.5, "centre_eV": -6.55, "lower_mark_eV": -6.8, "upper_mark_eV": -5.8}, "O 2p": {"electrons_per_atom": 4.9, "centre_eV": -2.45, "lower_mark_eV": -4.9, "upper_mark_eV": -0.7}}, "shares_within_0.3_eV_of_the_valence_band_top_percent": {"O 2p": 72, "Lu 4f": 22, "Lu 5d": 3, "the rest": 2}, "shares_within_0.3_eV_of_the_conduction_band_bottom_percent": {"O 2p": 50, "Lu 5d": 9, "Lu 4f": 1, "the rest": 41}, "shares_of_the_highest_filled_state_percent": {"O 2p": 74, "Lu 4f": 22, "Lu 5d": 2, "the rest": 2}, "shares_of_the_lowest_empty_state_percent": {"O 2p": 46, "Lu 5d": 8, "Lu 4f": 1, "the rest": 46}}, "structure": {"cell": {"a": 9.487, "c": 9.09}, "sites": [["Lu", "18f", 0.044, 0.2558, 0.644], ["Se", "3a", 0, 0, 0], ["O", "18f", 0.0327, 0.2249, 0.4017], ["O", "18f", 0.0429, 0.1801, 0.8908]], "relaxed_in": "r²SCAN", "starting_structure": "a guess, made by putting other elements into another crystal's structure, and relaxing or resizing it with learned potentials"}, "ground_state": {"method": "r²SCAN", "program": "our DFT code", "energy_above_hull_meV_per_atom": 0, "magnetic_order": "none"}, "notes_on_the_results": {"notes": ["The rest of the states lies in shells that aren't named, such as most elements' outer s, or in no orbital, as between the atoms. At the conduction-band bottom it is so large that the named shells are a poor description. Most metals' empty p shells aren't projected on, so their neighbours' counts and shares take in part of that weight."]}, "run_times": {"this_property": ["Our DFT code, r²SCAN single point with density of states (19 atoms, 4×4×4 k-mesh, 9×9×9 k-mesh for the density of states): 56 s on 16 vCPUs (Intel Xeon)."]}}